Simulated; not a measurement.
{"material": "Pmmn CrSBr(001) on Fd-3m Ge(110)", "family": "junctions of semiconductors and insulators", "design": {"substrate": "Ge", "film": "CrSBr", "fit": 1}, "method": "One abrupt interface between two stoichiometric slabs in vacuum, at 0 K, with the film strained to the substrate. Indices are on the axes of each space group's standard setting. Each crystal was relaxed beforehand in r²SCAN+rVV10 in VASP. The learned potential PET-MAD ranked its faces and endings, and with D3 chose the arrangement, and but for magnetic metals and some other magnets set the film's thinning and inner displacements and each slab's far face, which DFT holds as they are. r²SCAN+rVV10 in our DFT code (PAW, 480 eV, dipole correction) relaxed up to 6 Å on each side of the interface, and the same atoms of each slab alone, for up to three pairs of endings. The values are those of the pair with the highest work of separation less the cost of its two cuts, which is the potential's less what the bare slabs gain in DFT. Band edges are those of the unstrained bulk crystals in HSE06, plus any spin–orbit shift from r²SCAN in VASP, lined up by the atoms' potentials in each slab's middle, and followed to the interface along any field there.", "check_against_measurements": {"summary": "The valence offsets were compared with published measurements on 103 pairs, whatever face was measured, and the conduction offsets on 40, many of them derived from measured gaps. They were 0.91 and 0.93 eV off (root mean square). Half of the valence offsets were within 0.38 eV, but 19 missed by over 1 eV, and the worst by 3.9 eV. Sorted afterwards, those with a face that is said to be made neutral by a partly filled plane, or with a warning of a field, did no better than predicting no change, and those with a gap of over 6 eV were about 1.2 eV off. The work and the dipole are unchecked. About a fifth of the library was added after this comparison: most of its magnets, ordered alloys and semimetals, every crystal of over 24 atoms, and those with Pr, Nd or a noble gas.", "properties": {"valence offset": {"bar": "missed, with a mean error in a change of 0.92 eV, against a bar of 0.35 and 1.76 for predicting no change", "least_change_taken_as_resolved": "0.95 eV"}, "conduction offset": {"bar": "missed, with a mean error in a change of 0.70 eV, against a bar of 0.35 and 1.42 for predicting no change", "least_change_taken_as_resolved": "0.95 eV"}}}, "known_limit": "Our DFT code often warns that a k-mesh, which is shifted off Γ, lacks the crystal's symmetry. For 107 bulk crystals with that warning, the HSE06 gaps were within 0.1 eV of VASP's. Its effect on the slabs is untested.", "warnings": ["HSE06 can miss a magnet's gap by over 1 eV. It makes those of iron(III)'s and chromium(III)'s oxides too wide, and those of manganese(II)'s compounds too narrow.", "Nothing tests how far the two crystals would react in time, or whether this interface could be grown. Other faces, endings or oxygen contents can give very different values."], "caution": "Some of these results are doubtful; see the notes after them.", "substrate": {"formula": "Ge", "space_group": "Fd-3m", "lattice_lengths_A": [5.658, 5.658, 5.658], "face": "(110)", "cells_in_the_ending": 1, "outer_planes_before_relaxing": "Ge₂, Ge₂ at 2.0 Å", "hse06_gap_eV": 0.67, "r2scan_rvv10_gap_without_spin_orbit_coupling_eV": 0.44, "spin_orbit_coupling_included": true, "bare_ionisation_energy_eV": 4.54, "bare_electron_affinity_eV": 3.87}, "film": {"formula": "CrSBr", "space_group": "Pmmn", "lattice_lengths_A": [3.525, 4.746, 7.974], "face": "(001)", "cells_in_the_ending": 1, "outer_planes_before_relaxing": "Br, Cr at 1.8 Å, S at 2.2 Å", "on_the_relaxed_bare_face": "each element's outermost atom lies at a depth of 0.0 Å for Br, 1.8 Å for Cr and 2.2 Å for S", "note": "The lattice lengths are the unstrained crystal's, and the bare levels the strained film's.", "hse06_gap_eV": 1.73, "r2scan_rvv10_gap_without_spin_orbit_coupling_eV": 0.89, "spin_orbit_coupling_included": true, "bare_ionisation_energy_eV": 6.82, "bare_electron_affinity_eV": 5.08}, "fit": "4 cells of CrSBr(001) on 3 of Ge(110), with [100] along [1-1-2], in 67.9 Å² and 144 atoms; the film is strained by +3.2% and −1.7% in the plane and −0.8% along its normal", "values": {"valence_offset_eV": -1.33, "conduction_offset_eV": -0.27, "work_of_separation_J_per_m2": 0.25, "shortest_distance_across_A": 3.49, "interface_dipole_eV": 0.95, "alignment": "staggered (type II), with the lower conduction edge in CrSBr and the higher valence edge in Ge"}, "standard_errors": {}, "definitions": {"valence_offset_eV": "The film's valence edge less the substrate's.", "conduction_offset_eV": "The film's conduction edge less the substrate's.", "work_of_separation_J_per_m2": "The energy to part the interface into two relaxed slabs, with the film still strained.", "shortest_distance_across_A": "The shortest distance between an atom of the substrate and one of the film.", "interface_dipole_eV": "How far joining raises the film's levels against the substrate's, from where a common vacuum level puts them."}, "search": ["the learned potential PET-MAD, with D3's dispersion, relaxed 32 placings, and has a work of separation of 0.20 J/m² for this one", "Ge ends, before relaxing and in one cell of its face, in Ge₂, Ge₂ at 2.0 Å", "CrSBr ends, before relaxing and in one cell of its face, in Br, Cr at 1.8 Å, S at 2.2 Å", "the far face of Ge, away from the interface, is capped with hydrogen, which the count of atoms includes", "the potential has no spin, and was given Al in place of Cr", "in the search, magnetic CrSBr kept its bulk's structure throughout"], "other_endings": [], "bonding": "shortest distance across 3.49 Å (Br–Ge, the film's atom first); contacts within 1.17 times their covalent radii and 0.7 Å of both atoms' shortest: none", "magnetism": ["bulk CrSBr is ferromagnetic, with 3.1 µB on Cr and 3.0 µB for each formula unit, which came lowest from 7 collinear starts in VASP's r²SCAN before it was relaxed, though another nearly ties with it; longer and non-collinear orders weren't tried, and the real crystal's may differ", "in our DFT code's spheres, which differ from VASP's, its magnetic atoms nearest the interface have 2.8 µB on Cr, against 2.8 µB on Cr at the bare face; inside the slab they have 2.8 µB on Cr", "CrSBr's spin–orbit shifts are for one arbitrary direction of its spins", "with spins started as in the bulk, the joined cell has 74.0 µB, and its parts 72.0"], "moments_of_the_structures_atoms_bohr_magnetons": [-0.0, -0.0, -0.0, -0.0, -0.0, -0.0, -0.0, -0.0, 0.0, -0.0, -0.0, -0.0, 0.0, -0.0, 0.0, 0.0, 0.01, 0.0, 0.01, 0.01, 0.11, 0.0, -0.0, -0.0, -0.0, -0.0, 0.0, -0.0, -0.0, -0.0, 0.0, 0.0, 0.0, 0.0, 0.0, -0.0, 0.0, 0.0, 0.01, 0.01, 0.01, 0.01, 0.01, 0.01, 0.09, 0.09, -0.0, -0.0, -0.0, -0.0, -0.0, 0.0, -0.0, -0.0, -0.0, -0.0, -0.0, 0.0, -0.0, 0.0, -0.0, 0.0, 0.0, 0.0, 0.0, 0.01, 0.01, 0.01, 0.0, 0.11, -0.0, -0.0, 0.0, 2.77, -0.12, -0.12, 2.77, 0.0, 0.0, 2.77, -0.12, -0.12, 2.77, 0.0, -0.0, 2.8, -0.12, -0.12, 2.81, 0.0, 0.0, 2.77, -0.12, -0.12, 2.77, 0.0, 0.0, 2.77, -0.12, -0.12, 2.77, 0.0, -0.0, 2.81, -0.13, -0.12, 2.84, 0.0, 0.0, 2.77, -0.12, -0.12, 2.77, 0.0, 0.0, 2.77, -0.12, -0.12, 2.77, 0.0, -0.0, 2.81, -0.12, -0.12, 2.83, 0.0, 0.0, 2.77, -0.12, -0.12, 2.77, 0.0, 0.0, 2.77, -0.12, -0.12, 2.77, 0.0, -0.0, 2.8, -0.13, -0.12, 2.84, 0.0], "structure": {"cell_A": [[4.001, 5.658, 0.0], [-8.002, 5.658, 0.0], [0.0, 0.0, 60.48]], "symbols": "Ge Ge Ge Ge Ge Ge Ge Ge Ge Ge Ge Ge Ge Ge Ge Ge Ge Ge Ge Ge Ge Ge H H Ge Ge Ge Ge Ge Ge Ge Ge Ge Ge Ge Ge Ge Ge Ge Ge Ge Ge Ge Ge Ge Ge H H Ge Ge Ge Ge Ge Ge Ge Ge Ge Ge Ge Ge Ge Ge Ge Ge Ge Ge Ge Ge Ge Ge H H Br Cr S S Cr Br Br Cr S S Cr Br Br Cr S S Cr Br Br Cr S S Cr Br Br Cr S S Cr Br Br Cr S S Cr Br Br Cr S S Cr Br Br Cr S S Cr Br Br Cr S S Cr Br Br Cr S S Cr Br Br Cr S S Cr Br Br Cr S S Cr Br", "substrate_atoms": 72, "positions_from_the_learned_potential_A": [[-2.0, 9.89, 8.56], [-4.0, 8.51, 8.56], [-4.0, 7.08, 10.53], [-2.0, 5.66, 10.53], [-6.0, 4.25, 12.53], [-4.0, 8.49, 12.53], [-4.0, 7.07, 14.53], [-6.0, 5.66, 14.53], [-6.0, 4.24, 16.53], [-4.0, 8.49, 16.53], [-4.0, 7.07, 18.54], [-2.0, 5.66, 18.54], [-6.0, 4.24, 20.54], [-4.0, 8.49, 20.54], [-4.0, 7.07, 22.54], [-6.0, 5.66, 22.54], [-6.01, 4.25, 24.55], [-4.0, 8.47, 24.56], [-3.98, 7.15, 26.66], [-2.03, 5.58, 26.66], [-2.12, 9.59, 28.25], [-4.01, 8.14, 28.99], [-6.0, 5.14, 7.31], [-3.99, 7.6, 7.32], [2.0, 4.23, 8.56], [0.0, 2.85, 8.56], [0.0, 1.42, 10.53], [-6.0, 5.66, 10.53], [2.0, 4.25, 12.53], [0.0, 2.83, 12.53], [0.0, 1.41, 14.53], [2.0, 5.66, 14.53], [2.0, 4.24, 16.53], [0.0, 2.83, 16.53], [0.0, 1.41, 18.54], [-6.0, 5.66, 18.54], [2.0, 4.24, 20.54], [0.0, 2.83, 20.54], [0.0, 1.41, 22.54], [2.0, 5.66, 22.54], [2.0, 4.24, 24.53], [-0.01, 2.83, 24.53], [-0.01, 1.4, 26.52], [-5.98, 5.69, 26.56], [2.13, 3.92, 28.2], [-0.12, 3.14, 28.2], [2.0, 5.14, 7.31], [0.01, 1.94, 7.32], [-2.0, 4.23, 8.56], [-4.0, 2.85, 8.56], [0.0, 7.08, 10.53], [2.0, 5.66, 10.53], [-2.0, 4.25, 12.53], [-4.0, 2.83, 12.53], [-0.0, 7.07, 14.53], [-2.0, 5.66, 14.53], [-2.0, 4.24, 16.53], [-4.0, 2.83, 16.53], [-0.0, 7.07, 18.54], [2.0, 5.66, 18.54], [-2.0, 4.24, 20.54], [-4.0, 2.83, 20.54], [-0.0, 7.07, 22.54], [-2.0, 5.66, 22.54], [-2.01, 4.26, 24.56], [-0.0, 8.47, 24.56], [-0.03, 7.04, 26.57], [2.0, 5.67, 26.53], [-1.98, 4.58, 28.99], [-3.88, 3.13, 28.25], [-2.0, 5.14, 7.31], [0.01, 7.6, 7.32], [-3.01, 2.23, 53.17], [-2.01, 3.64, 51.4], [-4.01, 5.06, 51.0], [-3.01, 2.23, 49.8], [-5.01, 3.64, 49.4], [-4.01, 5.06, 47.64], [-3.01, 2.23, 45.26], [-2.01, 3.64, 43.5], [-4.01, 5.06, 43.1], [-3.01, 2.23, 41.9], [-5.01, 3.64, 41.5], [-4.01, 5.06, 39.73], [-3.01, 2.23, 37.35], [-2.01, 3.64, 35.59], [-4.01, 5.06, 35.19], [-3.01, 2.23, 33.99], [-5.01, 3.64, 33.59], [-4.01, 5.06, 31.83], [-7.01, 5.06, 53.17], [-6.01, 6.47, 51.4], [-0.01, 2.23, 51.0], [-7.01, 5.06, 49.8], [-1.01, 0.81, 49.4], [-0.01, 2.23, 47.64], [-7.01, 5.06, 45.26], [-6.01, 6.47, 43.5], [-0.01, 2.23, 43.1], [-7.01, 5.06, 41.9], [-1.01, 0.81, 41.5], [-0.01, 2.23, 39.73], [-7.01, 5.06, 37.35], [-6.01, 6.47, 35.59], [-0.01, 2.23, 35.19], [-7.01, 5.06, 33.99], [-1.01, 0.81, 33.59], [-0.01, 2.23, 31.83], [-1.01, 5.06, 53.17], [-0.01, 6.47, 51.4], [-2.01, 7.89, 51.0], [-1.01, 5.06, 49.8], [-3.01, 6.47, 49.4], [-2.01, 7.89, 47.64], [-1.01, 5.06, 45.26], [-0.01, 6.47, 43.5], [-2.01, 7.89, 43.1], [-1.01, 5.06, 41.9], [-3.01, 6.47, 41.5], [-2.01, 7.89, 39.73], [-1.01, 5.06, 37.35], [-0.01, 6.47, 35.59], [-2.01, 7.89, 35.19], [-1.01, 5.06, 33.99], [-3.01, 6.47, 33.59], [-2.01, 7.89, 31.83], [-5.01, 7.89, 53.17], [-4.01, 9.3, 51.4], [1.99, 5.06, 51.0], [-5.01, 7.89, 49.8], [0.99, 3.64, 49.4], [1.99, 5.06, 47.64], [-5.01, 7.89, 45.26], [-4.01, 9.3, 43.5], [1.99, 5.06, 43.1], [-5.01, 7.89, 41.9], [0.99, 3.64, 41.5], [1.99, 5.06, 39.73], [-5.01, 7.89, 37.35], [-4.01, 9.3, 35.59], [1.99, 5.06, 35.19], [-5.01, 7.89, 33.99], [0.99, 3.64, 33.59], [1.99, 5.06, 31.83]], "relaxed_positions_A": [[-2.0, 9.89, 8.56], [-4.0, 8.51, 8.56], [-4.0, 7.08, 10.53], [-2.0, 5.66, 10.53], [-6.0, 4.25, 12.53], [-4.0, 8.49, 12.53], [-4.0, 7.07, 14.53], [-6.0, 5.66, 14.53], [-6.0, 4.24, 16.53], [-4.0, 8.49, 16.53], [-4.0, 7.07, 18.54], [-2.0, 5.66, 18.54], [-6.0, 4.24, 20.54], [-4.0, 8.49, 20.54], [-4.0, 7.07, 22.54], [-6.0, 5.66, 22.54], [-6.0, 4.25, 24.56], [-4.0, 8.46, 24.56], [-3.98, 7.14, 26.64], [-2.03, 5.59, 26.64], [-2.12, 9.6, 28.26], [-4.01, 8.13, 28.99], [-6.0, 5.14, 7.31], [-3.99, 7.6, 7.32], [2.0, 4.23, 8.56], [0.0, 2.85, 8.56], [0.0, 1.42, 10.53], [-6.0, 5.66, 10.53], [2.0, 4.25, 12.53], [0.0, 2.83, 12.53], [0.0, 1.41, 14.53], [2.0, 5.66, 14.53], [2.0, 4.24, 16.53], [0.0, 2.83, 16.53], [0.0, 1.41, 18.54], [-6.0, 5.66, 18.54], [2.0, 4.24, 20.54], [0.0, 2.83, 20.54], [0.0, 1.41, 22.54], [2.0, 5.66, 22.54], [2.01, 4.23, 24.53], [-0.01, 2.84, 24.53], [-0.01, 1.41, 26.52], [-5.99, 5.71, 26.56], [2.13, 3.9, 28.21], [-0.13, 3.16, 28.21], [2.0, 5.14, 7.31], [0.01, 1.94, 7.32], [-2.0, 4.23, 8.56], [-4.0, 2.85, 8.56], [0.0, 7.08, 10.53], [2.0, 5.66, 10.53], [-2.0, 4.25, 12.53], [-4.0, 2.83, 12.53], [0.0, 7.07, 14.53], [-2.0, 5.66, 14.53], [-2.0, 4.24, 16.53], [-4.0, 2.83, 16.53], [0.0, 7.07, 18.54], [2.0, 5.66, 18.54], [-2.0, 4.24, 20.54], [-4.0, 2.83, 20.54], [0.0, 7.07, 22.54], [-2.0, 5.66, 22.54], [-2.01, 4.27, 24.57], [-0.0, 8.48, 24.56], [-0.02, 7.02, 26.57], [2.01, 5.66, 26.52], [-1.99, 4.59, 28.99], [-3.88, 3.14, 28.25], [-2.0, 5.14, 7.31], [0.01, 7.6, 7.32], [-3.01, 2.23, 53.19], [-2.01, 3.64, 51.43], [-4.01, 5.06, 51.02], [-3.01, 2.23, 49.83], [-5.01, 3.64, 49.43], [-4.01, 5.06, 47.66], [-3.01, 2.23, 45.28], [-2.01, 3.64, 43.52], [-4.01, 5.06, 43.12], [-3.01, 2.23, 41.92], [-5.01, 3.64, 41.52], [-4.01, 5.06, 39.76], [-3.01, 2.23, 37.37], [-2.01, 3.64, 35.58], [-4.01, 5.06, 35.22], [-3.0, 2.23, 33.96], [-5.01, 3.64, 33.61], [-4.06, 5.08, 31.79], [-7.01, 5.06, 53.19], [-6.01, 6.47, 51.43], [-0.01, 2.23, 51.02], [-7.01, 5.06, 49.83], [-1.01, 0.81, 49.43], [-0.01, 2.23, 47.66], [-7.01, 5.06, 45.28], [-6.01, 6.47, 43.52], [-0.01, 2.23, 43.12], [-7.01, 5.06, 41.92], [-1.01, 0.81, 41.52], [-0.01, 2.23, 39.76], [-7.01, 5.06, 37.37], [-6.01, 6.47, 35.58], [-0.0, 2.23, 35.2], [-7.01, 5.05, 33.96], [-1.01, 0.81, 33.59], [0.0, 2.22, 31.75], [-1.01, 5.06, 53.19], [-0.01, 6.47, 51.43], [-2.01, 7.88, 51.02], [-1.01, 5.06, 49.83], [-3.01, 6.47, 49.43], [-2.01, 7.88, 47.66], [-1.01, 5.06, 45.28], [-0.01, 6.47, 43.52], [-2.01, 7.88, 43.12], [-1.01, 5.06, 41.92], [-3.01, 6.47, 41.52], [-2.01, 7.88, 39.76], [-1.01, 5.06, 37.37], [-0.0, 6.47, 35.58], [-2.01, 7.88, 35.22], [-1.01, 5.05, 33.96], [-3.01, 6.47, 33.61], [-1.96, 7.86, 31.8], [-5.01, 7.88, 53.19], [-4.01, 9.3, 51.43], [1.99, 5.06, 51.02], [-5.01, 7.88, 49.83], [0.99, 3.64, 49.43], [1.99, 5.06, 47.66], [-5.01, 7.88, 45.28], [-4.01, 9.3, 43.52], [1.99, 5.06, 43.12], [-5.01, 7.88, 41.92], [0.99, 3.64, 41.52], [1.99, 5.06, 39.76], [-5.01, 7.88, 37.37], [-4.01, 9.3, 35.58], [1.99, 5.06, 35.2], [-5.0, 7.89, 33.96], [0.99, 3.64, 33.59], [1.99, 5.06, 31.75]], "largest_force_eV_per_A": 0.048}, "notes_on_the_results": {"warnings": ["Alone, the slab of Ge has states deep in its gap, as a face that isn't fully reconstructed does. Its bare levels, the dipole and the work may therefore be far from a real surface's, and so may the line-up where the crystals hardly bond.", "Real CrSBr is an antiferromagnet, whose ferromagnetic layers alternate in direction."]}, "run_times": ["structure search with the learned potential PET-MAD and D3 (144 atoms): 158 s on 16 vCPUs (Intel Xeon).", "r²SCAN+rVV10 potentials and edges of a bulk crystal in our DFT code, 2 runs (2 to 6 atoms): 3 to 9 s each on 16 vCPUs (AMD EPYC).", "HSE06 band edges of a bulk crystal in our DFT code, 2 runs (2 to 6 atoms): 4 to 20 s each on 16 vCPUs (AMD EPYC, Intel Xeon).", "r²SCAN+rVV10 relaxation of a slab in our DFT code, 3 runs (72 to 144 atoms): 64 to 840 s each on 16 vCPUs (AMD EPYC).", "r²SCAN+rVV10 single point of a slab in our DFT code (144 atoms): 456 s on 60 vCPUs (Intel Xeon).", "r²SCAN+rVV10 single point of a slab in our DFT code, 2 runs (72 atoms): 59 to 60 s each on 16 vCPUs (AMD EPYC)."]}